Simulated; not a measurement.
{"series": "Competing phases: perovskite SrTiO₃ with 1 Na for Sr in 8 formula units, made neutral, with its cations in a quasi-random order, stress-free", "what_changes": "what makes it neutral", "about": "These values are gathered from the members' own records, and the series may have further members that aren't given here. A pair of members is compared in the methods that have both. The methods disagree on it if two put it in opposite orders, each by more than any stated margin, and it's otherwise too close to tell if one is within that margin. Signs are counted likewise. A percentage is null where the mean size is within the margin. Agreement between methods doesn't show that they're right.", "quantities": [{"quantity": "its energy over the compounds into which it could split, in meV per formula unit", "methods_and_checks": ["DFT in VASP at 0 K, in small ordered cells, from structures that the learned potential PET-MAD proposed. Each functional has its own relaxations, but for HSE06, which is on the r²SCAN+rVV10 structures. For such cells it has no check against measurements. A doped cell is one arrangement in one shape of cell, either of which can decide the sign of a change."], "members": [{"member": "1 Nb for Ti", "r²SCAN+rVV10": 38.2, "PBEsol": 24.4, "LDA": 32.0, "HSE06": 29.8}, {"member": "1 Ta for Ti", "r²SCAN+rVV10": 42.2, "PBEsol": 29.2, "LDA": 38.8, "HSE06": 31.6}], "agreement": {"margin": 1.5, "all methods": {"on_each_member's_sign": {"agree": 2, "disagree": 0}, "on_each_pair's_order": {"agree": 1, "disagree": 0}}, "PBEsol against r²SCAN+rVV10": {"on_each_member's_sign": {"agree": 2, "disagree": 0}, "on_each_pair's_order": {"agree": 1, "disagree": 0}, "mean_difference": -13.4, "mean_absolute_difference_as_percent_of_the_mean_size": 33.3, "mean_absolute_difference_in_changes_between_members_as_percent_of_their_mean_size": 20.0}, "LDA against r²SCAN+rVV10": {"on_each_member's_sign": {"agree": 2, "disagree": 0}, "on_each_pair's_order": {"agree": 1, "disagree": 0}, "mean_difference": -4.8, "mean_absolute_difference_as_percent_of_the_mean_size": 11.9, "mean_absolute_difference_in_changes_between_members_as_percent_of_their_mean_size": 70.0}, "HSE06 against r²SCAN+rVV10": {"on_each_member's_sign": {"agree": 2, "disagree": 0}, "on_each_pair's_order": {"agree": 1, "disagree": 0}, "mean_difference": -9.5, "mean_absolute_difference_as_percent_of_the_mean_size": 23.6, "mean_absolute_difference_in_changes_between_members_as_percent_of_their_mean_size": 55.0}}}]}